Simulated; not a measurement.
{"material": "P6₃/mmc Ti₂AlN(0001) on P4/nmm SnO(001)", "family": "metals on semiconductors and insulators", "design": {"substrate": "SnO", "film": "Ti2AlN", "fit": 1}, "method": "One abrupt interface between two stoichiometric slabs in vacuum, at 0 K, with the film strained to the substrate. Indices are on the axes of each space group's standard setting. Each crystal was relaxed beforehand in r²SCAN+rVV10 in VASP. The learned potential PET-MAD ranked its faces and endings, and with D3 chose the arrangement, and but for magnetic metals and some other magnets set the film's thinning and inner displacements and each slab's far face, which DFT holds as they are. r²SCAN+rVV10 in our DFT code (PAW, 480 eV, dipole correction) relaxed up to 6 Å on each side of the interface, and the same atoms of each slab alone, for up to three pairs of endings. The values are those of the pair with the highest work of separation less the cost of its two cuts, which is the potential's less what the bare slabs gain in DFT. Band edges are those of the unstrained bulk crystals in HSE06, plus any spin–orbit shift from r²SCAN in VASP, lined up by the atoms' potentials in each slab's middle, and followed to the interface along any field there.", "check_against_measurements": {"summary": "The barriers were compared with published measurements on 249 pairs, whatever face was measured and with a pair's two barriers related by its measured gap, and were 0.45 eV off for electrons and 0.53 for holes (root mean square), with the largest misses on wide gaps. Their differences between two substrates under one metal beat predicting none, though for electrons only narrowly without the gaps of over 5 eV, but those between two metals on one substrate didn't: they were 0.44 eV off against 0.38, though 70% of those measured at 0.2 eV or more had the right sign. The works were compared with those of 62 pairs, mostly from liquid drops on ceramics or glass and then raised by 28% (the median by which the solid metals' calculated surface energies exceed their liquids' measured surface tensions), and were 0.76 J/m² too high on average, most of all on nitrides, SiC and diamond, and their differences were worse than predicting none (1.04 against 0.54 J/m²). The dipole is unchecked. Where two metals' barriers were calculated to differ by 0.65 eV or more, the measured difference was typically a third of that, so a ranking of metals is the calculation's, and may not hold in real contacts. The 25 electron barriers that were calculated at 0.6 eV or less, with 1.5 eV or more for holes, were 0.5 eV too low on average. About a fifth of the library was added after this comparison: most of its magnets, ordered alloys and semimetals, every crystal of over 24 atoms, and those with Pr, Nd or a noble gas. Eleven electron barriers with those metals, seven of them Cr's, were then 0.77 eV off, or 0.43 without Cr on BN, which was 2.2 eV too low. Three more were stopped unfinished.", "properties": {"electron barrier": {"bar": "missed, with an error in a change of substrate of 0.63 eV, against a bar of 0.40 and 1.31 for predicting no change", "least_change_taken_as_resolved": "0.65 eV"}, "hole barrier": {"bar": "missed, with an error in a change of substrate of 0.80 eV, against a bar of 0.40 and 1.71 for predicting no change", "least_change_taken_as_resolved": "0.8 eV"}}, "failed": {"a barrier's change between two metals on one substrate": "an error of 0.44 eV, against a bar of 0.40 and 0.38 for predicting no change", "work of separation": "an error in a change of 1.04 J/m², against a bar of 0.45 and 0.54 for predicting no change"}}, "known_limit": "Against measurements of liquid metals on crystals with a gap, this method's works of separation did worse than predicting no change. They are those of ideal, clean faces, and can be many times the measured ones, above all on diamond, SiC and nitrides.", "warnings": ["Nothing tests how far the two crystals would react in time, or whether this interface could be grown. Other faces, endings or oxygen contents can give very different values."], "caution": "Some of these results are doubtful; see the notes after them.", "substrate": {"formula": "SnO", "space_group": "P4/nmm", "lattice_lengths_A": [3.797, 3.797, 4.771], "face": "(001)", "cells_in_the_ending": 1, "outer_planes_before_relaxing": "Sn, O₂ at 1.2 Å, Sn at 2.3 Å", "on_the_relaxed_bare_face": "each element's outermost atom lies at a depth of 0.0 Å for Sn and 1.2 Å for O", "hse06_gap_eV": 0.24, "r2scan_rvv10_gap_without_spin_orbit_coupling_eV": -0.01, "spin_orbit_coupling_included": true, "bare_ionisation_energy_eV": 4.38, "bare_electron_affinity_eV": 4.14}, "film": {"formula": "Ti2AlN", "space_group": "P6_3/mmc", "lattice_lengths_A": [2.975, 2.975, 13.605], "face": "(0001)", "cells_in_the_ending": 1, "outer_planes_before_relaxing": "Ti, N at 1.2 Å, Ti at 2.3 Å", "on_the_relaxed_bare_face": "each element's outermost atom lies at a depth of 0.0 Å for Ti, 1.1 Å for N and 4.5 Å for Al", "note": "The lattice lengths are the unstrained crystal's, and the bare levels the strained film's.", "bare_work_function_eV": 4.91}, "fit": "9 cells of Ti₂AlN(0001) on 5 of SnO(001), with [1-100] along [110], in 72.1 Å² and 172 atoms; the film is strained by +4.2% and +0.3% in the plane and −1.1% along its normal", "values": {"electron_barrier_eV": -0.11, "hole_barrier_eV": 0.35, "work_of_separation_J_per_m2": 1.79, "shortest_distance_across_A": 2.72, "interface_dipole_eV": 0.88}, "standard_errors": {"electron_barrier_eV": 0.2, "hole_barrier_eV": 0.2, "interface_dipole_eV": 0.2}, "definitions": {"electron_barrier_eV": "The substrate's conduction edge less the Fermi level.", "hole_barrier_eV": "The Fermi level less the substrate's valence edge.", "work_of_separation_J_per_m2": "The energy to part the interface into two relaxed slabs, with the film still strained.", "shortest_distance_across_A": "The shortest distance between an atom of the substrate and one of the film.", "interface_dipole_eV": "How far joining raises the film's levels against the substrate's, from where a common vacuum level puts them.", "standard_errors": "Rough allowances for tied endings, a field in a slab, charge in r²SCAN's bands or a semimetal's gap on the k-mesh. They aren't statistical, and leave out the method's own error."}, "search": ["the learned potential PET-MAD, with D3's dispersion, relaxed 32 placings of 2 pairs of endings, and has a work of separation of 2.08 J/m² for this one", "SnO ends, before relaxing and in one cell of its face, in Sn, O₂ at 1.2 Å, Sn at 2.3 Å", "Ti₂AlN ends, before relaxing and in one cell of its face, in Ti, N at 1.2 Å, Ti at 2.3 Å"], "other_endings": ["in the same DFT with Ti₂AlN ending in Al, Ti at 2.2 Å, which ranks 0.93 J/m² behind: electron barrier −0.16 eV, hole barrier 0.40 eV, dipole +0.10 eV and work of separation 0.84 J/m², with a bare work function of 4.08 eV for Ti₂AlN and Al–Sn nearest across (its joined cell's furthest atom, of Sn, moved 0.20 Å; less sure, for charge in r²SCAN's own bands and a negative barrier)"], "bonding": "shortest distance across 2.72 Å (Ti–Sn, the film's atom first); contacts within 1.17 times their covalent radii and 0.7 Å of both atoms' shortest: Ti–Sn 18.0 per nm² at 2.72–3.28 Å", "structure": {"cell_A": [[3.797, 3.797, 0.0], [-11.392, 7.594, 0.0], [0.0, 0.0, 50.4]], "symbols": "Sn O O Sn Sn O O Sn Sn O O Sn Sn O O Sn Sn O O Sn Sn O O Sn Sn O O Sn Sn O O Sn Sn O O Sn Sn O O Sn Sn O O Sn Sn O O Sn Sn O O Sn Sn O O Sn Sn O O Sn Sn O O Sn Sn O O Sn Sn O O Sn Sn O O Sn Sn O O Sn Sn O O Sn Sn O O Sn Sn O O Sn Sn O O Sn Sn O O Sn Al Ti N Ti Al Ti N Ti Al Ti N Ti Al Ti N Ti Al Ti N Ti Al Ti N Ti Al Ti N Ti Al Ti N Ti Al Ti N Ti Al Ti N Ti Al Ti N Ti Al Ti N Ti Al Ti N Ti Al Ti N Ti Al Ti N Ti Al Ti N Ti Al Ti N Ti Al Ti N Ti", "substrate_atoms": 100, "positions_from_the_learned_potential_A": [[-7.6, 9.5, 7.6], [-7.6, 7.6, 8.76], [-5.7, 9.5, 8.76], [-5.7, 7.6, 9.92], [-7.59, 9.49, 12.51], [-7.59, 7.59, 13.66], [-5.7, 9.49, 13.66], [-5.7, 7.59, 14.81], [-7.59, 9.49, 17.28], [-7.59, 7.59, 18.43], [-5.7, 9.49, 18.43], [-5.7, 7.59, 19.58], [-7.59, 9.49, 22.05], [-7.59, 7.59, 23.2], [-5.7, 9.49, 23.2], [-5.7, 7.59, 24.35], [-7.51, 9.57, 27.05], [-7.57, 7.63, 28.12], [-5.64, 9.49, 28.25], [-5.77, 7.55, 29.36], [-3.8, 5.7, 7.6], [-3.8, 3.8, 8.76], [-1.9, 5.7, 8.76], [-1.9, 3.8, 9.92], [-3.8, 5.7, 12.51], [-3.8, 3.8, 13.66], [-1.9, 5.7, 13.66], [-1.9, 3.8, 14.81], [-3.8, 5.7, 17.28], [-3.8, 3.8, 18.43], [-1.9, 5.7, 18.43], [-1.9, 3.8, 19.58], [-3.8, 5.7, 22.05], [-3.8, 3.8, 23.2], [-1.9, 5.7, 23.2], [-1.9, 3.8, 24.35], [-3.86, 5.62, 27.03], [-3.87, 3.71, 28.27], [-1.97, 5.61, 28.11], [-1.94, 3.72, 29.36], [-7.6, 5.7, 7.6], [-3.8, 7.6, 8.76], [-5.7, 5.7, 8.76], [-5.7, 3.8, 9.92], [-7.59, 5.7, 12.51], [-3.8, 7.59, 13.66], [-5.7, 5.7, 13.66], [-1.9, 7.59, 14.81], [-7.59, 5.7, 17.28], [-3.8, 7.59, 18.43], [-5.7, 5.7, 18.43], [-1.9, 7.59, 19.58], [-7.59, 5.7, 22.05], [-3.8, 7.59, 23.2], [-5.7, 5.7, 23.2], [-1.9, 7.59, 24.35], [-7.62, 5.64, 27.03], [-3.87, 7.51, 28.1], [-5.78, 5.62, 28.26], [-1.99, 7.5, 29.3], [-0.0, 1.9, 7.6], [3.79, 3.8, 8.76], [1.89, 1.9, 8.76], [-9.5, 7.6, 9.92], [-0.0, 1.9, 12.51], [0.0, 0.0, 13.66], [1.9, 1.9, 13.66], [-9.49, 7.59, 14.81], [-0.0, 1.9, 17.28], [0.0, 0.0, 18.43], [1.9, 1.9, 18.43], [-9.49, 7.59, 19.58], [-0.0, 1.9, 22.05], [0.0, 0.0, 23.2], [1.9, 1.9, 23.2], [-9.49, 7.59, 24.35], [0.09, 1.97, 27.04], [-11.26, 7.68, 28.2], [1.99, 2.02, 28.2], [-9.39, 7.67, 29.35], [-0.0, 5.7, 7.6], [-0.01, 3.8, 8.76], [-1.9, 1.9, 8.76], [1.89, 3.8, 9.92], [-0.0, 5.7, 12.51], [-0.0, 3.8, 13.66], [-1.9, 1.9, 13.66], [1.9, 3.8, 14.81], [-0.0, 5.7, 17.28], [-0.0, 3.8, 18.43], [-1.9, 1.9, 18.43], [1.9, 3.8, 19.58], [-0.0, 5.7, 22.05], [-0.0, 3.8, 23.2], [-1.9, 1.9, 23.2], [1.9, 3.8, 24.35], [-0.04, 5.66, 27.03], [0.01, 3.84, 28.24], [-1.86, 1.92, 28.13], [1.98, 3.89, 29.35], [-1.01, 6.37, 42.8], [-2.73, 6.77, 40.59], [-2.31, 5.08, 39.44], [-1.04, 6.34, 38.31], [-2.74, 6.75, 36.12], [-1.03, 6.34, 33.92], [-2.3, 5.07, 32.81], [-2.71, 6.79, 31.76], [-6.92, 4.68, 42.8], [-4.84, 8.88, 40.59], [-4.42, 7.19, 39.44], [-6.95, 4.66, 38.31], [-4.85, 8.86, 36.12], [-6.96, 4.67, 33.92], [-4.43, 7.2, 32.81], [-4.85, 8.87, 31.67], [-3.96, 5.53, 42.8], [-5.68, 5.93, 40.59], [-5.26, 4.24, 39.44], [-4.0, 5.5, 38.31], [-5.69, 5.91, 36.12], [-4.0, 5.5, 33.92], [-5.25, 4.24, 32.84], [-5.67, 5.92, 31.67], [-9.03, 6.79, 42.8], [-10.74, 7.19, 40.59], [-6.53, 9.3, 39.44], [-9.06, 6.77, 38.31], [-10.76, 7.18, 36.12], [-9.05, 6.76, 33.91], [-6.53, 9.31, 32.78], [-10.78, 7.22, 31.71], [-6.07, 7.64, 42.8], [-7.79, 8.04, 40.59], [-7.37, 6.35, 39.44], [-6.11, 7.61, 38.31], [-7.8, 8.02, 36.12], [-6.11, 7.61, 33.91], [-7.36, 6.35, 32.79], [-7.77, 8.01, 31.66], [0.26, 1.31, 42.8], [-1.46, 1.71, 40.59], [2.76, 3.82, 39.44], [0.22, 1.28, 38.31], [-1.47, 1.69, 36.12], [0.21, 1.28, 33.91], [2.74, 3.82, 32.82], [-1.49, 1.72, 31.66], [-8.18, 9.75, 42.8], [1.49, 2.55, 40.59], [-9.48, 8.46, 39.44], [-8.22, 9.72, 38.31], [1.48, 2.54, 36.12], [-8.21, 9.71, 33.91], [-9.47, 8.44, 32.82], [1.52, 2.52, 31.71], [-1.85, 3.42, 42.8], [-3.57, 3.82, 40.59], [-3.15, 2.13, 39.44], [-1.89, 3.39, 38.31], [-3.58, 3.8, 36.12], [-1.88, 3.39, 33.91], [-3.15, 2.14, 32.79], [-3.57, 3.82, 31.67], [1.1, 4.26, 42.8], [-0.62, 4.66, 40.59], [-0.2, 2.97, 39.44], [1.07, 4.23, 38.31], [-0.63, 4.65, 36.12], [1.06, 4.24, 33.91], [-0.19, 2.97, 32.78], [-0.62, 4.65, 31.67]], "relaxed_positions_A": [[-7.6, 9.5, 7.6], [-7.6, 7.6, 8.76], [-5.7, 9.5, 8.76], [-5.7, 7.6, 9.92], [-7.59, 9.49, 12.51], [-7.59, 7.59, 13.66], [-5.7, 9.49, 13.66], [-5.7, 7.59, 14.81], [-7.59, 9.49, 17.28], [-7.59, 7.59, 18.43], [-5.7, 9.49, 18.43], [-5.7, 7.59, 19.58], [-7.59, 9.49, 22.05], [-7.59, 7.59, 23.2], [-5.7, 9.49, 23.2], [-5.7, 7.59, 24.35], [-7.57, 9.51, 26.8], [-7.63, 7.63, 27.98], [-5.67, 9.46, 27.97], [-5.72, 7.57, 29.1], [-3.8, 5.7, 7.6], [-3.8, 3.8, 8.76], [-1.9, 5.7, 8.76], [-1.9, 3.8, 9.92], [-3.8, 5.7, 12.51], [-3.8, 3.8, 13.66], [-1.9, 5.7, 13.66], [-1.9, 3.8, 14.81], [-3.8, 5.7, 17.28], [-3.8, 3.8, 18.43], [-1.9, 5.7, 18.43], [-1.9, 3.8, 19.58], [-3.8, 5.7, 22.05], [-3.8, 3.8, 23.2], [-1.9, 5.7, 23.2], [-1.9, 3.8, 24.35], [-3.83, 5.67, 26.79], [-3.82, 3.76, 27.99], [-1.93, 5.66, 27.87], [-1.93, 3.78, 29.1], [-7.6, 5.7, 7.6], [-3.8, 7.6, 8.76], [-5.7, 5.7, 8.76], [-5.7, 3.8, 9.92], [-7.59, 5.7, 12.51], [-3.8, 7.59, 13.66], [-5.7, 5.7, 13.66], [-1.9, 7.59, 14.81], [-7.59, 5.7, 17.28], [-3.8, 7.59, 18.43], [-5.7, 5.7, 18.43], [-1.9, 7.59, 19.58], [-7.59, 5.7, 22.05], [-3.8, 7.59, 23.2], [-5.7, 5.7, 23.2], [-1.9, 7.59, 24.35], [-7.62, 5.67, 26.8], [-3.84, 7.57, 27.87], [-5.73, 5.69, 27.99], [-1.94, 7.56, 29.09], [-0.0, 1.9, 7.6], [3.79, 3.8, 8.76], [1.89, 1.9, 8.76], [-9.5, 7.6, 9.92], [0.0, 1.9, 12.51], [0.0, 0.0, 13.66], [1.9, 1.9, 13.66], [-9.49, 7.59, 14.81], [0.0, 1.9, 17.28], [0.0, 0.0, 18.43], [1.9, 1.9, 18.43], [-9.49, 7.59, 19.58], [0.0, 1.9, 22.05], [0.0, 0.0, 23.2], [1.9, 1.9, 23.2], [-9.49, 7.59, 24.35], [0.02, 1.92, 26.8], [-11.31, 7.61, 27.92], [1.91, 1.97, 27.92], [-9.48, 7.62, 29.1], [-0.0, 5.7, 7.6], [-0.01, 3.8, 8.76], [-1.9, 1.9, 8.76], [1.89, 3.8, 9.92], [0.0, 5.7, 12.51], [0.0, 3.8, 13.66], [-1.9, 1.9, 13.66], [1.9, 3.8, 14.81], [0.0, 5.7, 17.28], [0.0, 3.8, 18.43], [-1.9, 1.9, 18.43], [1.9, 3.8, 19.58], [0.0, 5.7, 22.05], [0.0, 3.8, 23.2], [-1.9, 1.9, 23.2], [1.9, 3.8, 24.35], [-0.03, 5.67, 26.8], [-0.03, 3.82, 27.97], [-1.87, 1.87, 27.98], [1.92, 3.81, 29.1], [-1.03, 6.36, 42.69], [-2.75, 6.76, 40.48], [-2.33, 5.07, 39.33], [-1.06, 6.33, 38.2], [-2.76, 6.75, 36.01], [-1.05, 6.34, 33.79], [-2.3, 5.07, 32.64], [-2.74, 6.76, 31.56], [-6.94, 4.67, 42.69], [-4.86, 8.87, 40.48], [-4.44, 7.18, 39.33], [-6.97, 4.65, 38.2], [-4.87, 8.86, 36.01], [-6.96, 4.66, 33.79], [-4.44, 7.21, 32.64], [-4.83, 8.91, 31.54], [-3.98, 5.52, 42.69], [-5.7, 5.92, 40.48], [-5.28, 4.23, 39.33], [-4.02, 5.49, 38.2], [-5.71, 5.9, 36.01], [-4.0, 5.5, 33.79], [-5.27, 4.24, 32.65], [-5.69, 5.93, 31.55], [-9.05, 6.78, 42.69], [-10.76, 7.18, 40.48], [-6.54, 9.29, 39.33], [-9.08, 6.76, 38.2], [-10.77, 7.17, 36.01], [-9.07, 6.77, 33.8], [-6.53, 9.3, 32.65], [-10.78, 7.19, 31.57], [-6.09, 7.63, 42.69], [-7.81, 8.03, 40.48], [-7.39, 6.34, 39.33], [-6.13, 7.6, 38.2], [-7.82, 8.01, 36.01], [-6.11, 7.62, 33.81], [-7.37, 6.36, 32.66], [-7.79, 8.04, 31.55], [0.24, 1.3, 42.69], [-1.48, 1.7, 40.48], [2.74, 3.81, 39.33], [0.2, 1.27, 38.2], [-1.49, 1.68, 36.01], [0.21, 1.28, 33.8], [2.73, 3.82, 32.65], [-1.47, 1.72, 31.54], [-8.2, 9.74, 42.69], [1.47, 2.54, 40.48], [-9.5, 8.45, 39.33], [-8.24, 9.71, 38.2], [1.46, 2.53, 36.01], [-8.23, 9.71, 33.8], [-9.48, 8.44, 32.65], [1.48, 2.52, 31.57], [-1.87, 3.41, 42.69], [-3.59, 3.81, 40.48], [-3.17, 2.12, 39.33], [-1.91, 3.38, 38.2], [-3.6, 3.79, 36.01], [-1.89, 3.39, 33.81], [-3.15, 2.13, 32.66], [-3.58, 3.82, 31.55], [1.08, 4.25, 42.69], [-0.64, 4.65, 40.48], [-0.22, 2.96, 39.33], [1.05, 4.22, 38.2], [-0.65, 4.64, 36.01], [1.06, 4.24, 33.8], [-0.21, 2.98, 32.65], [-0.6, 4.68, 31.54]], "largest_force_eV_per_A": 0.149}, "notes_on_the_results": {"warnings": ["r²SCAN all but closes SnO's gap, so its edges are less sure.", "The Fermi level has reached r²SCAN's own conduction band, whose carriers hold it back, so the barriers are less sure. The edges are read just behind the relaxed atoms.", "A negative barrier's size isn't reliable, since the edges were corrected after the charge had settled, and the k-mesh misses the band's extremum. It means that there is little or no barrier, and that the other is about the gap."]}, "run_times": ["structure search with the learned potential PET-MAD and D3 (172 atoms): 235 s on 16 vCPUs (Intel Xeon).", "r²SCAN+rVV10 potentials and edges of a bulk crystal in our DFT code (4 atoms): 7 s on 16 vCPUs (Intel Xeon).", "HSE06 band edges of a bulk crystal in our DFT code (4 atoms): 8 s on 16 vCPUs (AMD EPYC).", "r²SCAN+rVV10 relaxation of a slab in our DFT code, 5 runs (72 to 172 atoms): 163 to 2,258 s each on 16 vCPUs (Intel Xeon).", "r²SCAN+rVV10 single point of a slab in our DFT code, 2 runs (172 atoms): 345 to 560 s each on 60 vCPUs (AMD EPYC, Intel Xeon).", "r²SCAN+rVV10 single point of a slab in our DFT code, 3 runs (72 to 100 atoms): 79 to 195 s each on 16 vCPUs (Intel Xeon)."]}